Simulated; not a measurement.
{"series": "The 180° wall on (100), with the tetragonal pattern reversed and the polar layers in register, moving so that the threefold oxygens pass through the cations' plane, into the next tetrahedron along c, with Sc in place of a cation, with a charge of −1, at (0, 0, 0) of the non-polar parent's cell, in a supercell of 192 sites", "what_changes": "the crystal", "about": "These values are gathered from the members' own records, and the series may have further members that aren't given here. A pair of members is compared in the methods that have both. The methods disagree on it if two put it in opposite orders, each by more than any stated margin, and it's otherwise too close to tell if one is within that margin. Signs are counted likewise. A percentage is null where the mean size is within the margin. Agreement between methods doesn't show that they're right.", "quantities": [{"quantity": "the defect's binding energy to the wall, in eV", "methods_and_checks": ["Plane-wave PAW DFT at 0 K in the DFT code. The structures are r²SCAN+rVV10's, and the other methods are single points on those, scaled to their own lattices. No measured binding energy was found. In cells of 1.5 to 2.25 times the area, those of 54 cases in wurtzites changed on average by 7% of their mean size (one more took another form), three in PbTiO₃ by 27% and nine in HfO₂ by 23%."], "members": [{"member": "HfO₂", "r²SCAN+rVV10": 0.074, "r²SCAN": 0.084, "PBEsol": 0.086, "LDA": 0.084, "HSE06": 0.094}, {"member": "Hf₀.₅Zr₀.₅O₂ (ordered, in planes that alternate along c)", "r²SCAN+rVV10": 0.051, "r²SCAN": 0.06, "PBEsol": 0.066, "LDA": 0.065, "HSE06": 0.073}], "agreement": {"margin": 0.02, "all methods": {"on_each_member's_sign": {"agree": 2, "disagree": 0}, "on_each_pair's_order": {"agree": 0, "disagree": 0, "too_close_to_tell": 1}}, "r²SCAN against r²SCAN+rVV10": {"on_each_member's_sign": {"agree": 2, "disagree": 0}, "on_each_pair's_order": {"agree": 1, "disagree": 0}, "mean_difference": 0.0095, "mean_absolute_difference_as_percent_of_the_mean_size": 15.2, "mean_absolute_difference_in_changes_between_members_as_percent_of_their_mean_size": 4.3}, "PBEsol against r²SCAN+rVV10": {"on_each_member's_sign": {"agree": 2, "disagree": 0}, "on_each_pair's_order": {"agree": 0, "disagree": 0, "too_close_to_tell": 1}, "mean_difference": 0.0135, "mean_absolute_difference_as_percent_of_the_mean_size": 21.6, "mean_absolute_difference_in_changes_between_members_as_percent_of_their_mean_size": 13.0}, "LDA against r²SCAN+rVV10": {"on_each_member's_sign": {"agree": 2, "disagree": 0}, "on_each_pair's_order": {"agree": 0, "disagree": 0, "too_close_to_tell": 1}, "mean_difference": 0.012, "mean_absolute_difference_as_percent_of_the_mean_size": 19.2, "mean_absolute_difference_in_changes_between_members_as_percent_of_their_mean_size": 17.4}, "HSE06 against r²SCAN+rVV10": {"on_each_member's_sign": {"agree": 2, "disagree": 0}, "on_each_pair's_order": {"agree": 1, "disagree": 0}, "mean_difference": 0.021, "mean_absolute_difference_as_percent_of_the_mean_size": 33.6, "mean_absolute_difference_in_changes_between_members_as_percent_of_their_mean_size": 8.7}}}, {"quantity": "the barrier of the step through the defect, as the mean of its two directions, less the clean wall's, in eV", "methods_and_checks": ["Plane-wave PAW DFT at 0 K in the DFT code. The structures are r²SCAN+rVV10's, and the other methods are single points on those, scaled to their own lattices. These barriers are for a periodic cell, and none has been checked against a measurement. In AlN eight defects' effects on one changed by 100% of their mean size, on average, in a cell of twice the area."], "members": [{"member": "HfO₂", "r²SCAN+rVV10": 0.029, "r²SCAN": 0.038, "PBEsol": 0.031, "LDA": 0.02, "HSE06": 0.044}, {"member": "Hf₀.₅Zr₀.₅O₂ (ordered, in planes that alternate along c)", "r²SCAN+rVV10": -0.022, "r²SCAN": -0.014, "PBEsol": -0.013, "LDA": -0.029, "HSE06": 0.006}], "agreement": {"margin": 0.02, "all methods": {"on_each_member's_sign": {"agree": 0, "disagree": 0, "too_close_to_tell": 2}, "on_each_pair's_order": {"agree": 1, "disagree": 0}}, "r²SCAN against r²SCAN+rVV10": {"on_each_member's_sign": {"agree": 1, "disagree": 0, "too_close_to_tell": 1}, "on_each_pair's_order": {"agree": 1, "disagree": 0}, "mean_difference": 0.0085, "mean_absolute_difference_as_percent_of_the_mean_size": 33.3, "mean_absolute_difference_in_changes_between_members_as_percent_of_their_mean_size": 2.0}, "PBEsol against r²SCAN+rVV10": {"on_each_member's_sign": {"agree": 1, "disagree": 0, "too_close_to_tell": 1}, "on_each_pair's_order": {"agree": 1, "disagree": 0}, "mean_difference": 0.0055, "mean_absolute_difference_as_percent_of_the_mean_size": 21.6, "mean_absolute_difference_in_changes_between_members_as_percent_of_their_mean_size": 13.7}, "LDA against r²SCAN+rVV10": {"on_each_member's_sign": {"agree": 1, "disagree": 0, "too_close_to_tell": 1}, "on_each_pair's_order": {"agree": 1, "disagree": 0}, "mean_difference": -0.008, "mean_absolute_difference_as_percent_of_the_mean_size": 31.4, "mean_absolute_difference_in_changes_between_members_as_percent_of_their_mean_size": 3.9}, "HSE06 against r²SCAN+rVV10": {"on_each_member's_sign": {"agree": 1, "disagree": 0, "too_close_to_tell": 1}, "on_each_pair's_order": {"agree": 1, "disagree": 0}, "mean_difference": 0.0215, "mean_absolute_difference_as_percent_of_the_mean_size": 84.3, "mean_absolute_difference_in_changes_between_members_as_percent_of_their_mean_size": 25.5}}}, {"quantity": "the highest climb to pass the defect, in the harder direction, less the clean wall's barrier, in eV", "methods_and_checks": ["Plane-wave PAW DFT at 0 K in the DFT code. The structures are r²SCAN+rVV10's, and the other methods are single points on those, scaled to their own lattices. These barriers are for a periodic cell, and none has been checked against a measurement. In AlN eight defects' effects on one changed by 100% of their mean size, on average, in a cell of twice the area."], "members": [{"member": "HfO₂", "r²SCAN+rVV10": 0.109, "r²SCAN": 0.116, "PBEsol": 0.114, "LDA": 0.111, "HSE06": 0.129}, {"member": "Hf₀.₅Zr₀.₅O₂ (ordered, in planes that alternate along c)", "r²SCAN+rVV10": 0.095, "r²SCAN": 0.103, "PBEsol": 0.104, "LDA": 0.099, "HSE06": 0.119}], "agreement": {"margin": 0.02, "all methods": {"on_each_member's_sign": {"agree": 2, "disagree": 0}, "on_each_pair's_order": {"agree": 0, "disagree": 0, "too_close_to_tell": 1}}, "r²SCAN against r²SCAN+rVV10": {"on_each_member's_sign": {"agree": 2, "disagree": 0}, "on_each_pair's_order": {"agree": 0, "disagree": 0, "too_close_to_tell": 1}, "mean_difference": 0.0075, "mean_absolute_difference_as_percent_of_the_mean_size": 7.4, "mean_absolute_difference_in_changes_between_members_as_percent_of_their_mean_size": null}, "PBEsol against r²SCAN+rVV10": {"on_each_member's_sign": {"agree": 2, "disagree": 0}, "on_each_pair's_order": {"agree": 0, "disagree": 0, "too_close_to_tell": 1}, "mean_difference": 0.007, "mean_absolute_difference_as_percent_of_the_mean_size": 6.9, "mean_absolute_difference_in_changes_between_members_as_percent_of_their_mean_size": null}, "LDA against r²SCAN+rVV10": {"on_each_member's_sign": {"agree": 2, "disagree": 0}, "on_each_pair's_order": {"agree": 0, "disagree": 0, "too_close_to_tell": 1}, "mean_difference": 0.003, "mean_absolute_difference_as_percent_of_the_mean_size": 2.9, "mean_absolute_difference_in_changes_between_members_as_percent_of_their_mean_size": null}, "HSE06 against r²SCAN+rVV10": {"on_each_member's_sign": {"agree": 2, "disagree": 0}, "on_each_pair's_order": {"agree": 0, "disagree": 0, "too_close_to_tell": 1}, "mean_difference": 0.022, "mean_absolute_difference_as_percent_of_the_mean_size": 21.6, "mean_absolute_difference_in_changes_between_members_as_percent_of_their_mean_size": null}}}]}